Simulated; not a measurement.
{"series": "Adsorption of the compounds MF3 on α-cristobalite SiO₂(101) with 2.4 OSiMe₃ and 2.4 OH per nm²", "what_changes": "the central atom M", "about": "These values are gathered from the members' own records, and the series may have further members that aren't given here. A pair of members is compared in the methods that have both. The methods disagree on it if two put it in opposite orders, each by more than any stated margin, and it's otherwise too close to tell if one is within that margin. Signs are counted likewise. A percentage is null where the mean size is within the margin. Agreement between methods doesn't show that they're right.", "quantities": [{"quantity": "adsorption energy, in eV", "methods_and_checks": ["Plane-wave PAW DFT, with one adsorbate in a periodic slab's cell. A learned potential proposed the poses, r²SCAN+rVV10 relaxed the best, and the other functionals took its lowest structure, which they relaxed again on metals and left as it was elsewhere, so another form may be lower in them. Each value is for the lowest structure found in which the adsorbate stays whole, counted from the clean slab and the free adsorbate, and is negative for binding. A member that reacted in every start, or in effect in its lowest structure, is missing. Reactions weren't searched for and no barrier was calculated, so a member with no remark on a lower product may be only metastable too. Members can also differ in their cell, as each one's coverage shows, and unlike surfaces in their slab's thickness and in how fully they're ended."], "members": [{"member": "BF3", "note": "0.6 per nm²; B bonded to the surface's O at 1.70 Å, hydrogen-bonded, reaching below the outermost atoms; its class is unchecked against measurements; its own record has a doubt", "r²SCAN+rVV10": -0.64, "rev-vdW-DF2": -0.46, "RPBE-D3": -0.26, "HSE06-D3": -0.5, "ωB97M-V": -0.6}, {"member": "NF3", "note": "0.6 per nm²; no bond to the surface, reaching below the outermost atoms; the search also met a lower product of a reaction, at -3.70 eV in r²SCAN+rVV10; its class is unchecked against measurements", "r²SCAN+rVV10": -0.31, "rev-vdW-DF2": -0.19, "RPBE-D3": -0.07, "HSE06-D3": -0.13, "ωB97M-V": -0.28}, {"member": "ClF3", "note": "0.6 per nm²; hydrogen-bonded, reaching below the outermost atoms; the search also met a lower product of a reaction, at -9.17 eV in r²SCAN+rVV10; its class is unchecked against measurements; its own record has a doubt", "r²SCAN+rVV10": -0.71, "rev-vdW-DF2": -0.66, "RPBE-D3": -0.47, "HSE06-D3": -0.54, "ωB97M-V": -0.6}], "agreement": {"margin": 0.05, "all methods": {"on_each_member's_sign": {"agree": 3, "disagree": 0}, "on_each_pair's_order": {"agree": 2, "disagree": 0, "too_close_to_tell": 1}}, "rev-vdW-DF2 against r²SCAN+rVV10": {"on_each_member's_sign": {"agree": 3, "disagree": 0}, "on_each_pair's_order": {"agree": 3, "disagree": 0}, "mean_difference": 0.117, "mean_absolute_difference_as_percent_of_the_mean_size": 21.1, "mean_absolute_difference_in_changes_between_members_as_percent_of_their_mean_size": 32.5}, "RPBE-D3 against r²SCAN+rVV10": {"on_each_member's_sign": {"agree": 3, "disagree": 0}, "on_each_pair's_order": {"agree": 3, "disagree": 0}, "mean_difference": 0.287, "mean_absolute_difference_as_percent_of_the_mean_size": 51.8, "mean_absolute_difference_in_changes_between_members_as_percent_of_their_mean_size": 35.0}, "HSE06-D3 against r²SCAN+rVV10": {"on_each_member's_sign": {"agree": 3, "disagree": 0}, "on_each_pair's_order": {"agree": 2, "disagree": 0, "too_close_to_tell": 1}, "mean_difference": 0.163, "mean_absolute_difference_as_percent_of_the_mean_size": 29.5, "mean_absolute_difference_in_changes_between_members_as_percent_of_their_mean_size": 10.0}, "ωB97M-V against r²SCAN+rVV10": {"on_each_member's_sign": {"agree": 3, "disagree": 0}, "on_each_pair's_order": {"agree": 2, "disagree": 0, "too_close_to_tell": 1}, "mean_difference": 0.06, "mean_absolute_difference_as_percent_of_the_mean_size": 10.8, "mean_absolute_difference_in_changes_between_members_as_percent_of_their_mean_size": 20.0}}}]}